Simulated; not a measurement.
{"formula": "NbPd5Cu2", "space_group": "I4/mmm", "property": "Bader charges", "method": {"name": "r²SCAN, with Bader's analysis of the density", "program": "our DFT code", "known_error": "In our tests on over 100 crystals, our DFT code's and VASP's mean charges of an element differed by 0.01 e in the median, and by about 0.3 e at most, in perchlorates, where our DFT code's match a calculation with all the electrons."}, "notes": ["A Bader charge is not an oxidation state: in a salt it's usually smaller, and in an alloy it also counts how the atoms share the space.", "Our own script averages the atoms' charges, and gives any maximum of the density on a bond between two like atoms of a non-metal or metalloid to those atoms.", "Electrons between the atoms, as in an electride, count as an atom's unless the density has a maximum there."], "structure": {"cell": {"a": 3.967, "c": 14.507}, "sites": [["Nb", "2a", 0, 0, 0], ["Pd", "2b", 0, 0, 0.5], ["Pd", "8g", 0, 0.5, 0.1309], ["Cu", "4e", 0, 0, 0.2523]], "relaxed_in": "r²SCAN", "starting_structure": "a guess, made by putting other elements into another crystal's structure, and relaxing or resizing it with learned potentials"}, "values": {"mean_charges_e": {"Nb": 1.53, "Pd": -0.38, "Cu": 0.19}, "mean_basin_volumes_Å3": {"Nb": 12.6, "Pd": 15.8, "Cu": 11.4}}, "ground_state": {"method": "r²SCAN", "program": "our DFT code", "energy_above_hull_meV_per_atom": 0, "magnetic_order": "none"}, "run_times": {"this_property": ["Our DFT code, r²SCAN single point with Bader charges (8 atoms, 800 k-points): 25 s on 4 vCPUs (AMD EPYC)."]}}